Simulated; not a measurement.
{"series": "Single impacts of He on bare W(100), along the normal, aimed at point 31 of an evenly scattered sequence", "what_changes": "the impact's energy", "about": "These values are gathered from the members' own records, and the series may have further members that aren't given here. A pair of members is compared in the methods that have both. The methods disagree on it if two put it in opposite orders, each by more than any stated margin, and it's otherwise too close to tell if one is within that margin. Signs are counted likewise. A percentage is null where the mean size is within the margin. Agreement between methods doesn't show that they're right.", "quantities": [{"quantity": "the share of its energy that the projectile takes away, in %", "methods_and_checks": ["Each value is from one trajectory of a neutral atom into a slab at rest, by Born–Oppenheimer dynamics in VASP in the functional that is named. In r²SCAN this method passed our check against measured scattering and trapping of noble gases on Pt and W, which doesn't test damage or sputtering. The periodic cells are small, which can change what leaves and the damage. Such cells were tested against much larger ones with Ar, on a learned potential. Where either cell lost an atom off its top, both lost as many in about 70%. The counts of broken bonds differed by 28% of their mean. Bonds are judged by distance."], "members": [{"member": "8 eV", "note": "In r²SCAN: The He is reflected, and keeps 7.60 eV (95.0% of its energy). Nothing else leaves within 117 fs. No bond is left broken or new.", "r²SCAN": 95.0}, {"member": "15 eV", "note": "In r²SCAN: The He is reflected, and keeps 14.07 eV (93.8% of its energy). Nothing else leaves within 106 fs. No bond is left broken or new.", "r²SCAN": 93.8}, {"member": "25 eV", "note": "In r²SCAN: The He hasn't left by the end, when it's 6.7 Å beneath the host's top, with 0.4 eV of kinetic energy. Once relaxed it lies 6.3 Å beneath the host's top, 1.86 Å from the nearest W. Nothing leaves within 325 fs. Once relaxed, the slab's remaining atoms are within 0.2 Å of their places, and no bond between them is broken or new."}]}, {"quantity": "the projectile's greatest depth beneath the host's highest atom, in Å", "methods_and_checks": ["Each value is from one trajectory of a neutral atom into a slab at rest, by Born–Oppenheimer dynamics in VASP in the functional that is named. In r²SCAN this method passed our check against measured scattering and trapping of noble gases on Pt and W, which doesn't test damage or sputtering."], "members": [{"member": "8 eV", "r²SCAN": -0.81}, {"member": "15 eV", "r²SCAN": -0.37}, {"member": "25 eV", "r²SCAN": 6.66}]}, {"quantity": "the greatest kinetic energy of any of the slab's atoms, in eV", "methods_and_checks": ["Each value is from one trajectory of a neutral atom into a slab at rest, by Born–Oppenheimer dynamics in VASP in the functional that is named. In r²SCAN this method passed our check against measured scattering and trapping of noble gases on Pt and W, which doesn't test damage or sputtering."], "members": [{"member": "8 eV", "r²SCAN": 0.32}, {"member": "15 eV", "r²SCAN": 0.48}, {"member": "25 eV", "r²SCAN": 1.75}]}, {"quantity": "the potential energy at the step with the greatest force on the projectile, in eV", "methods_and_checks": ["Single points in VASP on structures from one r²SCAN trajectory for each member, counted from the slab at rest and the projectile far away. All the methods share those structures, and what an impact leaves is partly chance, so their agreement doesn't make a jump between members a trend. No such energy has been checked against a measurement."], "members": [{"member": "8 eV", "r²SCAN": 5.79, "r²SCAN+rVV10": 5.74, "PBEsol": 5.44, "RPBE": 6.13}, {"member": "15 eV", "r²SCAN": 8.92, "r²SCAN+rVV10": 8.88, "PBEsol": 8.5, "RPBE": 9.29}, {"member": "25 eV", "r²SCAN": 19.88, "r²SCAN+rVV10": 19.83, "PBEsol": 19.29, "RPBE": 20.37}], "agreement": {"margin": 0.2, "all methods": {"on_each_member's_sign": {"agree": 3, "disagree": 0}, "on_each_pair's_order": {"agree": 3, "disagree": 0}}, "r²SCAN+rVV10 against r²SCAN": {"on_each_member's_sign": {"agree": 3, "disagree": 0}, "on_each_pair's_order": {"agree": 3, "disagree": 0}, "mean_difference": -0.0467, "mean_absolute_difference_as_percent_of_the_mean_size": 0.4, "mean_absolute_difference_in_changes_between_members_as_percent_of_their_mean_size": 0.1}, "PBEsol against r²SCAN": {"on_each_member's_sign": {"agree": 3, "disagree": 0}, "on_each_pair's_order": {"agree": 3, "disagree": 0}, "mean_difference": -0.453, "mean_absolute_difference_as_percent_of_the_mean_size": 3.9, "mean_absolute_difference_in_changes_between_members_as_percent_of_their_mean_size": 1.7}, "RPBE against r²SCAN": {"on_each_member's_sign": {"agree": 3, "disagree": 0}, "on_each_pair's_order": {"agree": 3, "disagree": 0}, "mean_difference": 0.4, "mean_absolute_difference_as_percent_of_the_mean_size": 3.5, "mean_absolute_difference_in_changes_between_members_as_percent_of_their_mean_size": 1.1}}}]}